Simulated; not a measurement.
{"material": "Pbcn MgTe₂O₅(001) on P4₂/mnm GeO₂(100)", "family": "junctions of semiconductors and insulators", "design": {"substrate": "GeO2", "film": "MgTe2O5", "fit": 1}, "method": "One abrupt interface between two stoichiometric slabs in vacuum, at 0 K, with the film strained to the substrate. Indices are on the axes of each space group's standard setting. Each crystal was relaxed beforehand in r²SCAN+rVV10 in VASP. The learned potential PET-MAD ranked its faces and endings, and with D3 chose the arrangement, and but for magnetic metals and some other magnets set the film's thinning and inner displacements and each slab's far face, which DFT holds as they are. r²SCAN+rVV10 in our DFT code (PAW, 480 eV, dipole correction) relaxed up to 6 Å on each side of the interface, and the same atoms of each slab alone, for up to three pairs of endings. The values are those of the pair with the highest work of separation less the cost of its two cuts, which is the potential's less what the bare slabs gain in DFT. Band edges are those of the unstrained bulk crystals in HSE06, plus any spin–orbit shift from r²SCAN in VASP, lined up by the atoms' potentials in each slab's middle, and followed to the interface along any field there.", "check_against_measurements": {"summary": "The valence offsets were compared with published measurements on 103 pairs, whatever face was measured, and the conduction offsets on 40, many of them derived from measured gaps. They were 0.91 and 0.93 eV off (root mean square). Half of the valence offsets were within 0.38 eV, but 19 missed by over 1 eV, and the worst by 3.9 eV. Sorted afterwards, those with a face that is said to be made neutral by a partly filled plane, or with a warning of a field, did no better than predicting no change, and those with a gap of over 6 eV were about 1.2 eV off. The work and the dipole are unchecked. About a fifth of the library was added after this comparison: most of its magnets, ordered alloys and semimetals, every crystal of over 24 atoms, and those with Pr, Nd or a noble gas.", "properties": {"valence offset": {"bar": "missed, with a mean error in a change of 0.92 eV, against a bar of 0.35 and 1.76 for predicting no change", "least_change_taken_as_resolved": "0.95 eV"}, "conduction offset": {"bar": "missed, with a mean error in a change of 0.70 eV, against a bar of 0.35 and 1.42 for predicting no change", "least_change_taken_as_resolved": "0.95 eV"}}}, "warnings": ["Only those faces of MgTe₂O₅ that have small cells were tried, so it may have one of lower energy.", "Nothing tests how far the two crystals would react in time, or whether this interface could be grown. Other faces, endings or oxygen contents can give very different values."], "caution": "Some of these results are doubtful; see the notes after them.", "substrate": {"formula": "GeO2", "space_group": "P4_2/mnm", "lattice_lengths_A": [4.4, 4.4, 2.875], "face": "(100)", "cells_in_the_ending": 1, "outer_planes_before_relaxing": "O, Ge at 0.9 Å, O at 1.7 Å, O at 2.2 Å", "on_the_relaxed_bare_face": "each element's outermost atom lies at a depth of 0.0 Å for O and 1.0 Å for Ge", "hse06_gap_eV": 3.75, "r2scan_rvv10_gap_without_spin_orbit_coupling_eV": 2.51, "spin_orbit_coupling_included": true, "bare_ionisation_energy_eV": 9.59, "bare_electron_affinity_eV": 5.84}, "film": {"formula": "MgTe2O5", "space_group": "Pbcn", "lattice_lengths_A": [7.217, 10.587, 5.939], "face": "(001)", "cells_in_the_ending": 1, "outer_planes_before_relaxing": "Te₂O₂, O₂ at 1.1 Å, Mg₂O₂ at 1.5 Å, O₂ at 1.8 Å (the cut goes through a plane of Te₄O₂, and leaves it partly filled, with Te₂O₂)", "on_the_relaxed_bare_face": "each element's outermost atom lies at a depth of 0.0 Å for Te, 0.4 Å for O and 1.6 Å for Mg", "note": "The lattice lengths are the unstrained crystal's, and the bare levels the strained film's.", "hse06_gap_eV": 3.27, "r2scan_rvv10_gap_without_spin_orbit_coupling_eV": 2.68, "spin_orbit_coupling_included": true, "bare_ionisation_energy_eV": 5.15, "bare_electron_affinity_eV": 1.88}, "fit": "1 cell of MgTe₂O₅(001) on 6 of GeO₂(100), with [100] along [01-2], in 75.9 Å² and 256 atoms; the film is strained by +3.5% and −4.0% in the plane and +0.3% along its normal", "values": {"valence_offset_eV": 3.75, "conduction_offset_eV": 3.27, "work_of_separation_J_per_m2": 0.22, "shortest_distance_across_A": 2.82, "interface_dipole_eV": -0.68, "alignment": "staggered (type II), with the lower conduction edge in GeO₂ and the higher valence edge in MgTe₂O₅"}, "standard_errors": {"valence_offset_eV": 0.2, "conduction_offset_eV": 0.2, "interface_dipole_eV": 0.2}, "definitions": {"valence_offset_eV": "The film's valence edge less the substrate's.", "conduction_offset_eV": "The film's conduction edge less the substrate's.", "work_of_separation_J_per_m2": "The energy to part the interface into two relaxed slabs, with the film still strained.", "shortest_distance_across_A": "The shortest distance between an atom of the substrate and one of the film.", "interface_dipole_eV": "How far joining raises the film's levels against the substrate's, from where a common vacuum level puts them.", "standard_errors": "Rough allowances for tied endings, a field in a slab, charge in r²SCAN's bands or a semimetal's gap on the k-mesh. They aren't statistical, and leave out the method's own error."}, "search": ["the learned potential PET-MAD, with D3's dispersion, relaxed 32 placings, and has a work of separation of 0.34 J/m² for this one", "GeO₂ ends, before relaxing and in one cell of its face, in O, Ge at 0.9 Å, O at 1.7 Å, O at 2.2 Å", "MgTe₂O₅ ends, before relaxing and in one cell of its face, in Te₂O₂, O₂ at 1.1 Å, Mg₂O₂ at 1.5 Å, O₂ at 1.8 Å (the cut goes through a plane of Te₄O₂, and leaves it partly filled, with Te₂O₂)"], "other_endings": [], "bonding": "shortest distance across 2.82 Å (Te–O, the film's atom first); contacts within 1.17 times their covalent radii and 0.7 Å of both atoms' shortest: none", "structure": {"cell_A": [[5.751, 4.4, 0.0], [-5.751, 8.799, 0.0], [0.0, 0.0, 53.76]], "symbols": "O Ge O O Ge O O Ge O O Ge O O Ge O O Ge O O Ge O O Ge O O Ge O O Ge O O Ge O O Ge O O Ge O O Ge O O Ge O O Ge O O Ge O O Ge O O Ge O O Ge O O Ge O O Ge O O Ge O O Ge O O Ge O O Ge O O Ge O O Ge O O Ge O O Ge O O Ge O O Ge O O Ge O O Ge O O Ge O O Ge O O Ge O O Ge O O Ge O O Ge O O Ge O O Ge O O Ge O O Ge O O Ge O O Ge O O Ge O O Ge O Te Te O O O O Mg Mg O O O O O O Te Te Te Te O O O O Mg Mg O O O O O O Te Te Te Te O O O O Mg Mg O O O O O O Te Te Te Te O O O O Mg Mg O O O O O O Te Te Te Te O O O O Mg Mg O O O O O O Te Te Te Te O O O O Mg Mg O O O O O O Te Te Te Te O O O O Mg Mg O O O O O O Te Te", "substrate_atoms": 144, "positions_from_the_learned_potential_A": [[-2.88, 6.0, 6.81], [-1.44, 6.52, 7.78], [-2.88, 7.6, 8.55], [-1.44, 5.32, 9.17], [-2.88, 4.4, 9.98], [-1.44, 7.94, 10.82], [-2.88, 5.74, 11.33], [-1.44, 6.6, 12.18], [-2.88, 7.46, 13.04], [-1.44, 5.26, 13.53], [2.88, 8.8, 14.38], [-1.44, 7.94, 15.24], [-2.88, 5.74, 15.73], [-1.44, 6.6, 16.58], [-2.88, 7.46, 17.44], [-1.44, 5.26, 17.93], [2.88, 8.8, 18.78], [-1.44, 7.95, 19.65], [-2.88, 5.75, 20.16], [-1.44, 6.61, 20.97], [-2.88, 7.52, 21.83], [-1.44, 5.42, 22.42], [2.87, 8.75, 23.17], [-1.43, 8.23, 24.19], [-2.88, 10.4, 6.81], [-1.44, 10.92, 7.78], [2.88, 3.2, 8.55], [-1.44, 9.72, 9.17], [-2.88, 8.8, 9.98], [4.31, 3.54, 10.82], [-2.88, 10.14, 11.33], [-1.44, 11.0, 12.18], [2.88, 3.06, 13.04], [-1.44, 9.65, 13.53], [-2.88, 8.8, 14.38], [4.31, 3.54, 15.24], [-2.88, 10.14, 15.73], [-1.44, 11.0, 16.58], [2.88, 3.06, 17.44], [-1.44, 9.65, 17.93], [-2.88, 8.8, 18.78], [4.31, 3.55, 19.65], [-2.88, 10.14, 20.16], [-1.44, 11.01, 20.98], [2.87, 3.12, 21.82], [-1.44, 9.81, 22.42], [-2.87, 8.73, 23.19], [4.33, 3.79, 24.17], [-0.0, 1.6, 6.81], [1.44, 2.12, 7.78], [0.0, 3.2, 8.55], [-4.31, 9.72, 9.17], [0.0, 0.0, 9.98], [1.44, 3.54, 10.82], [-0.0, 1.34, 11.33], [1.44, 2.2, 12.18], [-0.0, 3.06, 13.04], [-4.31, 9.65, 13.53], [0.0, 0.0, 14.38], [1.44, 3.54, 15.24], [0.0, 1.34, 15.73], [1.44, 2.2, 16.58], [-0.0, 3.06, 17.44], [-4.31, 9.65, 17.93], [0.0, 0.0, 18.78], [1.44, 3.55, 19.65], [-0.0, 1.34, 20.17], [1.44, 2.21, 20.98], [0.0, 3.12, 21.82], [-4.31, 9.81, 22.43], [-0.0, 13.13, 23.16], [1.43, 3.81, 24.18], [-0.0, 6.0, 6.81], [1.44, 6.52, 7.78], [0.0, 7.6, 8.55], [1.44, 5.32, 9.17], [0.0, 4.4, 9.98], [1.44, 7.94, 10.82], [-0.0, 5.74, 11.33], [1.44, 6.6, 12.18], [0.0, 7.46, 13.04], [1.44, 5.26, 13.53], [0.0, 4.4, 14.38], [1.44, 7.94, 15.24], [-0.0, 5.74, 15.73], [1.44, 6.6, 16.58], [0.0, 7.46, 17.44], [1.44, 5.26, 17.93], [0.0, 4.4, 18.78], [1.44, 7.95, 19.65], [-0.0, 5.74, 20.16], [1.44, 6.61, 20.98], [0.0, 7.52, 21.82], [1.44, 5.41, 22.43], [0.01, 4.35, 23.16], [1.45, 8.22, 24.17], [-0.0, 10.4, 6.81], [1.44, 10.92, 7.78], [0.0, 12.0, 8.55], [1.44, 9.72, 9.17], [0.0, 8.8, 9.98], [-4.31, 7.94, 10.82], [-0.0, 10.14, 11.33], [1.44, 11.0, 12.18], [-0.0, 11.85, 13.04], [1.44, 9.65, 13.53], [0.0, 8.8, 14.38], [-4.31, 7.94, 15.24], [-0.0, 10.14, 15.73], [1.44, 11.0, 16.58], [-0.0, 11.85, 17.44], [1.44, 9.65, 17.93], [0.0, 8.8, 18.78], [-4.31, 7.95, 19.65], [0.0, 10.14, 20.16], [-4.31, 6.61, 20.98], [0.0, 11.92, 21.81], [1.43, 9.82, 22.44], [-0.0, 8.73, 23.17], [-4.32, 8.23, 24.19], [2.87, 6.0, 6.81], [4.31, 6.52, 7.78], [2.88, 7.6, 8.55], [4.31, 5.32, 9.17], [2.88, 4.4, 9.98], [-1.44, 3.54, 10.82], [2.88, 5.74, 11.33], [4.31, 6.6, 12.18], [2.88, 7.46, 13.04], [4.31, 5.26, 13.53], [2.88, 4.4, 14.38], [-1.44, 3.54, 15.24], [2.88, 5.74, 15.73], [4.31, 6.6, 16.58], [2.88, 7.46, 17.44], [4.31, 5.26, 17.93], [2.88, 4.4, 18.78], [-1.44, 3.55, 19.65], [2.88, 5.74, 20.16], [-1.44, 2.21, 20.98], [2.88, 7.52, 21.82], [4.31, 5.42, 22.45], [2.88, 4.32, 23.2], [-1.44, 3.84, 24.16], [0.93, 3.9, 46.95], [-0.86, 9.05, 46.81], [2.74, 4.08, 46.66], [-1.65, 7.43, 46.45], [0.24, 5.29, 45.92], [-1.89, 10.28, 45.83], [4.12, 3.7, 45.34], [-1.7, 5.76, 45.33], [0.61, 9.1, 45.56], [0.46, 2.47, 45.76], [0.29, 12.06, 45.18], [-2.08, 3.76, 45.08], [-3.25, 6.26, 44.24], [4.2, 5.45, 44.31], [0.66, 10.6, 44.09], [-0.83, 2.77, 44.13], [1.08, 6.65, 43.99], [-3.26, 10.02, 43.99], [-0.75, 6.43, 43.69], [3.29, 2.91, 43.67], [1.54, 5.19, 42.89], [-2.09, 8.97, 42.95], [3.45, 4.7, 42.51], [-2.33, 6.88, 42.51], [1.23, 8.05, 42.58], [1.21, 1.46, 42.46], [-4.32, 7.34, 42.16], [3.76, 6.87, 42.13], [4.98, 4.35, 41.29], [-2.51, 5.18, 41.33], [-4.7, 8.83, 41.08], [2.54, 7.86, 41.07], [0.7, 3.97, 40.98], [-0.79, 9.34, 40.99], [2.52, 4.05, 40.77], [-1.49, 7.62, 40.73], [0.29, 5.51, 39.98], [-1.94, 10.44, 39.97], [4.07, 3.72, 39.53], [-1.68, 5.92, 39.55], [0.53, 9.13, 39.5], [0.53, 2.54, 39.57], [0.29, 12.11, 39.1], [-1.94, 3.84, 39.11], [-3.23, 6.25, 38.31], [4.26, 5.42, 38.35], [0.69, 10.57, 38.09], [-0.79, 2.75, 38.09], [1.05, 6.64, 38.0], [-3.21, 10.06, 38.01], [-0.77, 6.55, 37.79], [3.24, 2.98, 37.75], [1.46, 5.09, 37.01], [-2.07, 8.97, 36.98], [3.43, 4.68, 36.57], [-2.32, 6.88, 36.55], [1.22, 8.07, 36.6], [1.22, 1.47, 36.52], [-4.29, 7.29, 36.12], [3.68, 6.77, 36.14], [4.98, 4.35, 35.33], [-2.51, 5.18, 35.37], [-4.7, 8.83, 35.12], [2.54, 7.86, 35.11], [0.7, 3.97, 35.02], [-0.79, 9.34, 35.03], [2.52, 4.05, 34.81], [-1.49, 7.62, 34.77], [0.29, 5.51, 34.02], [-1.94, 10.44, 34.01], [4.07, 3.72, 33.57], [-1.68, 5.92, 33.59], [0.53, 9.13, 33.54], [0.53, 2.54, 33.61], [0.29, 12.11, 33.14], [-1.94, 3.84, 33.15], [-3.23, 6.25, 32.35], [4.26, 5.42, 32.39], [0.69, 10.57, 32.13], [-0.79, 2.75, 32.13], [1.05, 6.64, 32.04], [-3.21, 10.06, 32.05], [-0.79, 6.49, 31.84], [3.3, 2.96, 31.81], [1.47, 5.11, 31.06], [-2.0, 9.03, 31.04], [3.43, 4.67, 30.63], [-2.3, 6.88, 30.59], [1.21, 8.0, 30.62], [1.22, 1.43, 30.57], [-4.24, 7.36, 30.26], [3.67, 6.78, 30.18], [5.0, 4.22, 29.47], [-2.48, 5.1, 29.42], [-4.68, 8.81, 29.13], [2.52, 7.8, 29.07], [0.64, 3.99, 29.1], [-0.83, 9.35, 28.97], [2.48, 4.0, 28.97], [-1.56, 7.62, 28.8], [0.3, 5.43, 27.99], [-2.07, 10.35, 28.03], [4.01, 3.53, 27.83], [-1.62, 5.88, 27.74], [0.47, 9.09, 27.4], [0.57, 2.42, 27.77], [0.25, 11.92, 27.29], [-1.84, 3.7, 27.29], [-3.05, 6.25, 26.44], [3.94, 5.3, 26.93], [0.9, 10.54, 26.18], [-0.82, 2.36, 26.42]], "relaxed_positions_A": [[-2.88, 6.0, 6.81], [-1.44, 6.52, 7.78], [-2.88, 7.6, 8.55], [-1.44, 5.32, 9.17], [-2.88, 4.4, 9.98], [-1.44, 7.94, 10.82], [-2.88, 5.74, 11.33], [-1.44, 6.6, 12.18], [-2.88, 7.46, 13.04], [-1.44, 5.26, 13.53], [2.88, 8.8, 14.38], [-1.44, 7.94, 15.24], [-2.88, 5.74, 15.73], [-1.44, 6.6, 16.58], [-2.88, 7.46, 17.44], [-1.44, 5.26, 17.93], [2.88, 8.8, 18.78], [-1.44, 7.95, 19.63], [-2.88, 5.74, 20.14], [-1.44, 6.61, 20.98], [-2.88, 7.53, 21.8], [-1.43, 5.41, 22.39], [2.87, 8.74, 23.17], [-1.44, 8.18, 24.15], [-2.88, 10.4, 6.81], [-1.44, 10.92, 7.78], [2.88, 3.2, 8.55], [-1.44, 9.72, 9.17], [-2.88, 8.8, 9.98], [4.31, 3.54, 10.82], [-2.88, 10.14, 11.33], [-1.44, 11.0, 12.18], [2.88, 3.06, 13.04], [-1.44, 9.65, 13.53], [-2.88, 8.8, 14.38], [4.31, 3.54, 15.24], [-2.88, 10.14, 15.73], [-1.44, 11.0, 16.58], [2.88, 3.06, 17.44], [-1.44, 9.65, 17.93], [-2.88, 8.8, 18.78], [4.31, 3.54, 19.63], [-2.88, 10.14, 20.14], [-1.44, 11.0, 20.99], [2.87, 3.12, 21.79], [-1.44, 9.8, 22.41], [-2.87, 8.72, 23.19], [4.32, 3.74, 24.13], [-0.0, 1.6, 6.81], [1.44, 2.12, 7.78], [0.0, 3.2, 8.55], [-4.31, 9.72, 9.17], [0.0, 0.0, 9.98], [1.44, 3.54, 10.82], [-0.0, 1.34, 11.33], [1.44, 2.2, 12.18], [0.0, 3.06, 13.04], [-4.31, 9.65, 13.53], [0.0, 0.0, 14.38], [1.44, 3.54, 15.24], [0.0, 1.34, 15.73], [1.44, 2.2, 16.58], [0.0, 3.06, 17.44], [-4.31, 9.65, 17.93], [0.0, 0.0, 18.78], [1.44, 3.54, 19.63], [-0.01, 1.34, 20.14], [1.44, 2.2, 20.98], [-0.0, 3.12, 21.79], [-4.32, 9.79, 22.41], [-0.01, 13.12, 23.17], [1.43, 3.79, 24.15], [-0.0, 6.0, 6.81], [1.44, 6.52, 7.78], [0.0, 7.6, 8.55], [1.44, 5.32, 9.17], [0.0, 4.4, 9.98], [1.44, 7.94, 10.82], [-0.0, 5.74, 11.33], [1.44, 6.6, 12.18], [0.0, 7.46, 13.04], [1.44, 5.26, 13.53], [0.0, 4.4, 14.38], [1.44, 7.94, 15.24], [0.0, 5.74, 15.73], [1.44, 6.6, 16.58], [0.0, 7.46, 17.44], [1.44, 5.26, 17.93], [0.0, 4.4, 18.78], [1.44, 7.94, 19.63], [0.0, 5.75, 20.14], [1.44, 6.61, 20.98], [-0.0, 7.53, 21.79], [1.44, 5.4, 22.4], [0.01, 4.34, 23.15], [1.44, 8.14, 24.12], [-0.0, 10.4, 6.81], [1.44, 10.92, 7.78], [0.0, 12.0, 8.55], [1.44, 9.72, 9.17], [0.0, 8.8, 9.98], [-4.31, 7.94, 10.82], [-0.0, 10.14, 11.33], [1.44, 11.0, 12.18], [0.0, 11.85, 13.04], [1.44, 9.65, 13.53], [0.0, 8.8, 14.38], [-4.31, 7.94, 15.24], [0.0, 10.14, 15.73], [1.44, 11.0, 16.58], [0.0, 11.85, 17.44], [1.44, 9.65, 17.93], [0.0, 8.8, 18.78], [-4.31, 7.94, 19.63], [-0.0, 10.14, 20.14], [-4.31, 6.6, 20.98], [0.0, 11.92, 21.79], [1.44, 9.81, 22.42], [-0.0, 8.72, 23.19], [-4.32, 8.2, 24.16], [2.87, 6.0, 6.81], [4.31, 6.52, 7.78], [2.88, 7.6, 8.55], [4.31, 5.32, 9.17], [2.88, 4.4, 9.98], [-1.44, 3.54, 10.82], [2.88, 5.74, 11.33], [4.31, 6.6, 12.18], [2.88, 7.46, 13.04], [4.31, 5.26, 13.53], [2.88, 4.4, 14.38], [-1.44, 3.54, 15.24], [2.88, 5.74, 15.73], [4.31, 6.6, 16.58], [2.88, 7.46, 17.44], [4.31, 5.26, 17.93], [2.88, 4.4, 18.78], [-1.44, 3.54, 19.63], [2.88, 5.74, 20.14], [-1.44, 2.2, 20.99], [2.88, 7.53, 21.79], [4.31, 5.4, 22.43], [2.87, 4.3, 23.19], [-1.44, 3.81, 24.12], [0.93, 3.84, 46.95], [-0.86, 8.99, 46.81], [2.73, 4.03, 46.66], [-1.65, 7.38, 46.45], [0.24, 5.23, 45.92], [-1.9, 10.23, 45.83], [4.12, 3.64, 45.34], [-1.71, 5.7, 45.33], [0.6, 9.05, 45.56], [0.45, 2.41, 45.76], [0.28, 12.0, 45.18], [-2.08, 3.7, 45.08], [-3.26, 6.2, 44.24], [4.2, 5.39, 44.31], [0.65, 10.55, 44.09], [-0.84, 2.72, 44.13], [1.07, 6.59, 43.99], [-3.26, 9.97, 43.99], [-0.75, 6.38, 43.69], [3.28, 2.85, 43.67], [1.53, 5.14, 42.89], [-2.1, 8.91, 42.95], [3.44, 4.65, 42.51], [-2.34, 6.82, 42.51], [1.23, 7.99, 42.58], [1.21, 1.4, 42.46], [-4.33, 7.29, 42.16], [3.75, 6.82, 42.13], [4.97, 4.3, 41.29], [-2.52, 5.12, 41.33], [-4.7, 8.78, 41.08], [2.53, 7.8, 41.07], [0.69, 3.91, 40.98], [-0.8, 9.28, 40.99], [2.51, 3.99, 40.77], [-1.5, 7.57, 40.73], [0.28, 5.45, 39.98], [-1.94, 10.38, 39.97], [4.06, 3.67, 39.53], [-1.69, 5.86, 39.55], [0.52, 9.07, 39.5], [0.53, 2.48, 39.57], [0.29, 12.05, 39.1], [-1.95, 3.78, 39.1], [-3.24, 6.19, 38.31], [4.26, 5.37, 38.35], [0.69, 10.51, 38.09], [-0.8, 2.69, 38.09], [1.04, 6.58, 38.0], [-3.22, 10.0, 38.01], [-0.78, 6.49, 37.79], [3.24, 2.92, 37.75], [1.45, 5.03, 37.01], [-2.08, 8.91, 36.98], [3.43, 4.62, 36.57], [-2.32, 6.82, 36.55], [1.21, 8.01, 36.59], [1.21, 1.41, 36.52], [-4.3, 7.23, 36.12], [3.67, 6.71, 36.14], [4.97, 4.3, 35.33], [-2.52, 5.12, 35.37], [-4.7, 8.78, 35.12], [2.53, 7.8, 35.11], [0.69, 3.91, 35.02], [-0.8, 9.28, 35.03], [2.51, 3.99, 34.81], [-1.5, 7.57, 34.77], [0.28, 5.45, 34.02], [-1.94, 10.38, 34.01], [4.06, 3.67, 33.57], [-1.69, 5.86, 33.59], [0.52, 9.07, 33.54], [0.53, 2.48, 33.61], [0.29, 12.05, 33.14], [-1.95, 3.78, 33.15], [-3.24, 6.19, 32.35], [4.26, 5.37, 32.39], [0.69, 10.51, 32.13], [-0.8, 2.69, 32.13], [1.04, 6.58, 32.04], [-3.22, 10.0, 32.05], [-0.79, 6.45, 31.82], [3.27, 2.9, 31.8], [1.45, 5.07, 31.03], [-2.03, 9.0, 30.99], [3.42, 4.62, 30.62], [-2.31, 6.82, 30.59], [1.18, 7.94, 30.59], [1.21, 1.39, 30.56], [-4.24, 7.34, 30.24], [3.64, 6.72, 30.15], [5.0, 4.17, 29.45], [-2.51, 5.03, 29.39], [-4.69, 8.79, 29.15], [2.48, 7.74, 29.09], [0.63, 3.95, 29.1], [-0.86, 9.28, 28.96], [2.46, 3.95, 28.93], [-1.59, 7.57, 28.76], [0.27, 5.36, 27.96], [-2.08, 10.29, 28.02], [4.02, 3.49, 27.82], [-1.67, 5.79, 27.7], [0.44, 9.03, 27.36], [0.54, 2.35, 27.77], [0.22, 11.86, 27.17], [-1.84, 3.63, 27.19], [-3.08, 6.16, 26.34], [3.94, 5.21, 26.81], [0.85, 10.45, 26.14], [-0.81, 2.28, 26.4]], "largest_force_eV_per_A": 0.193}, "notes_on_the_results": {"warnings": ["MgTe₂O₅'s bare levels, and so the dipole, are those of its partly filled plane, and may be far from a real surface's. So may the line-up, where the crystals hardly bond.", "In r²SCAN's narrower gaps the two crystals' bands overlap, so charge that passes between them may make the offsets too small."]}, "run_times": ["structure search with the learned potential PET-MAD and D3 (256 atoms): 742 s on 16 vCPUs (AMD EPYC).", "r²SCAN+rVV10 potentials and edges of a bulk crystal in our DFT code, 2 runs (6 to 32 atoms): 4 to 8 s each on 16 vCPUs (AMD EPYC).", "HSE06 band edges of a bulk crystal in our DFT code (6 atoms): 5 s on 16 vCPUs (AMD EPYC).", "HSE06 band edges of a bulk crystal in our DFT code (32 atoms): 12 s on 60 vCPUs (AMD EPYC).", "r²SCAN+rVV10 relaxation of a slab in our DFT code, 3 runs (112 to 256 atoms): 118 to 1,094 s each on 16 vCPUs (AMD EPYC, Intel Xeon).", "r²SCAN+rVV10 single point of a slab in our DFT code, 3 runs (112 to 256 atoms): 35 to 318 s each on 16 vCPUs (AMD EPYC, Intel Xeon)."]}